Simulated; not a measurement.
{"property": "local vibrational modes of a defect", "host": "4H-SiC", "formula": "SiC", "defect": "vanadium (V, which isn't a vacancy) on a site of Si paired with an interstitial C", "symbol": "V_Si–C_i", "charge": "+2", "space_group_of_the_host": "P6_3mc", "series": ["Local modes of an interstitial C paired with another defect, in 4H-SiC", "Local modes of V_Si–C_i in 4H-SiC, by charge", "Local modes of V_Si–C_i(+2) across hosts"], "method": "Every value is calculated by DFT, and not measured, in the plane-wave PAW program VASP 6.6.1, and is in the meta-GGA r²SCAN unless it's under another method's name. The cell has 96 sites, on the lattice of r²SCAN in our DFT code, with one mean-value k-point, a cutoff of 500 eV and the PAW files C_GW_new, Si and V_sv_GW. Its charge has a uniform background, and its forces no correction for that. Each run began with a rough one in PBEsol, from neutral atoms, whose mismatch in charge can set off a BRMIX warning there. The form and spin that it starts from were the lowest at this charge in HSE06, in a search of many sites, shapes and spins in our DFT code, on an earlier build, in which this charge is stable for some Fermi levels. That leaves out states whose carrier spreads into the host's bands. Such a search misses a lower form in about 4% of cases. r²SCAN relaxed that start, and moved the light atom (C#1) by ±0.02 Å along three axes. The other force constants began as the perfect supercell's in r²SCAN, with guessed springs for new bonds. Those that a local mode needs were then calculated, by further moves along it, until at least 95% of it lay along calculated moves. That analysis is by our own code. To compare methods, the screened hybrid HSE06 and the GGAs PBEsol and RPBE were each set to relax the defect in that cell, and to move it there along the highest of those modes, up to three (only the highest of a degenerate set), allowing for a small change in their shape. All keep that one lattice. Each method's own would change its values. There is no dispersion term, spin–orbit coupling, temperature or zero-point expansion of the lattice.", "lab_check": "For modes of heavier atoms, r²SCAN passed a check against 45 measured lines in semiconductors, with none in an oxide. It found no mode for one. Its harmonic values of the rest were 2.0% off on average and 9% at worst, and its changes between defects in one host were 8% off, with the right sign in 269 of the 270 that were over 3%. HSE06 was about 2% off, and PBEsol and RPBE 3 to 4% too low. Over both H and heavier atoms, 45 isotope shifts were 4.6% off. Most of the measured lines were read in abstracts, reviews and tables, and no mode in a gap of the host's bands was among them.", "known_error": "In 95 defects in oxides, nitrides and other crystals with wide gaps, a cell of about twice this size changed local modes by 0.5% on average and 2.6% at most, but for one that relaxed otherwise. A 2×2×2 k-mesh changed those of about 120 defects by 0.2% on average and 3% at most. Harder PAW files at 950 eV changed 115 defects' modes by 0.5% on average and 7% at most. Moving every atom changed three defects' by at most 0.2%. A mode near a band's edge can count as local in one cell and not in another, and one can be missed if it's weakly localised, above all in a gap, or if it lies mostly on a displaced neighbour. Under 1,000 cm⁻¹ HSE06's values, which come from its forces, are now and then rough. ", "definitions": "A local mode here lies outside the perfect crystal's phonon bands (over 1% above their top, or in a gap and 2.5% clear of them), and has at least 30% of its kinetic energy on the light atoms and their neighbours. The defect's other atoms may have modes of their own, which are given apart, and only where they were calculated and lie over 2% above the bands. The point group is that of the atoms within about 3 Å of the defect, to 0.05 Å. Modes that it makes degenerate are given as one, at their mean, since the cell's shape and its k-points can split them, and can lower the point group too. Wavenumbers are harmonic unless they're called anharmonic, and are for each element's commonest isotope. Whether a mode shows in infrared absorption or Raman scattering isn't calculated. A light atom's force constants and own wavenumbers are with every other atom held, along its three principal axes, and aren't lines of a spectrum. Its quartiles are those of the wavenumbers among which its kinetic energy along that axis is shared once all atoms move. Inside the host's bands these are rough, since they rest mostly on the perfect crystal's force constants, and are no sharp lines. A small v is a vacancy.", "notes": ["It may have further local modes, whose calculation didn't settle."], "structure_in_r²SCAN": {"shape": "One V lies between the sites, with 5 C at 1.78 to 2.13 Å and 3 Si at 2.48 to 2.56 Å. One C lies 0.86 Å from a 4-fold site of Si, with 2 C at 1.44 to 1.47 Å and 1 V at 1.78 Å. Those two atoms are 1.78 Å apart.", "point_group": "Cs", "atoms_Å": {"C#1": "0.000 0.000 0.000", "C#2": "-0.417 0.251 1.356", "C#3": "0.987 -0.566 -0.924", "V#4": "-0.785 0.457 -1.526", "Si#5": "2.595 0.374 -0.493", "Si#6": "0.980 -2.426 -0.490"}, "largest_force_left_eV/Å": 0.007}, "electrons_in_r²SCAN": {"net_spin_μB": 1, "moments_in_the_atoms'_spheres_μB": {"C#1": 0.15, "V#4": 0.3}, "least_gap_within_one_spin_at_the_k_point_eV": 1.08, "energies_of_other_net_spins_above_it_unrelaxed_eV": {"3 μB": 1.57}}, "top_of_the_host's_phonon_bands_in_r²SCAN": "956 cm⁻¹, from the force constants of a perfect cell of 160 sites. Those lack the long-range field of the longest longitudinal optical waves, which may lie higher, or in a gap. Without that field a gap among the optical bands can also close, and a mode in it then isn't listed.", "local_modes": [{"r²SCAN_wavenumber_cm⁻¹": 1293, "degeneracy": 1, "lies": "35% above the host's phonon bands", "shares_of_its_kinetic_energy": {"C#1": 0.7, "C#2": 0.22, "C#3": 0.06}, "moves_for_a_longest_of_1": {"C#1": "0.17 -0.10 -0.98", "C#2": "-0.15 0.10 0.53", "C#3": "-0.19 0.11 0.20", "V#4": "0.04 -0.02 0.06"}, "changes_of_bonds_with_those_moves": {"C#1–C#2": 1.55, "C#1–C#3": -1.06, "C#1–V#4": -0.81}, "direction_of_C#1's_move": "12° from the c axis", "isotopes_in_r²SCAN": [{"change": "¹³C in place of ¹²C at C#1", "wavenumber_cm⁻¹": 1257, "shift_cm⁻¹": -35.1}, {"change": "¹³C in place of ¹²C at C#2", "wavenumber_cm⁻¹": 1282, "shift_cm⁻¹": -10.6}], "by_method_cm⁻¹": {"r²SCAN": 1293, "HSE06": 1313, "PBEsol": 1305, "RPBE": 1289}, "methods'_range_as_%_of_their_mean": 1.9}, {"r²SCAN_wavenumber_cm⁻¹": 719, "degeneracy": 1, "lies": "in the gap between the host's phonon bands, from 627 to 740 cm⁻¹", "motion": "It's mostly a motion of other atoms, with under a tenth of its kinetic energy on C#1.", "shares_of_its_kinetic_energy": {"C#3": 0.55, "Si#6": 0.08, "Si#5": 0.07, "C#2": 0.04}, "moves_for_a_longest_of_1": {"C#1": "-0.03 -0.06 0.01", "C#2": "0.14 0.23 0.01", "C#3": "0.50 0.87 0.01", "Si#5": "-0.18 -0.14 -0.07", "Si#6": "-0.03 -0.24 0.07"}, "isotopes_in_r²SCAN": [{"change": "¹³C in place of ¹²C at C#3", "wavenumber_cm⁻¹": 702, "shift_cm⁻¹": -16.7}], "by_method_cm⁻¹": {"r²SCAN": 719, "HSE06": 715, "PBEsol": 707, "RPBE": 715}, "methods'_range_as_%_of_their_mean": 1.7}, {"r²SCAN_wavenumber_cm⁻¹": 646, "degeneracy": 1, "lies": "in the gap between the host's phonon bands, from 627 to 740 cm⁻¹", "motion": "It's mostly a motion of other atoms, with under a tenth of its kinetic energy on C#1.", "shares_of_its_kinetic_energy": {"C#3": 0.22, "C#2": 0.12, "Si#5": 0.07, "Si#6": 0.06, "C#1": 0.06}, "moves_for_a_longest_of_1": {"C#1": "-0.40 0.25 0.16", "C#2": "0.24 -0.18 0.67", "C#3": "-0.50 0.25 -0.83", "V#4": "0.06 -0.01 0.11", "Si#5": "0.30 0.10 0.18", "Si#6": "0.10 -0.30 0.13"}, "changes_of_bonds_with_those_moves": {"C#1–C#2": 0.22, "C#1–C#3": 0.57, "C#1–V#4": -0.23}, "isotopes_in_r²SCAN": [{"change": "¹³C in place of ¹²C at C#1", "wavenumber_cm⁻¹": 645, "shift_cm⁻¹": -1.0}], "by_method_cm⁻¹": {"r²SCAN": 646, "HSE06": 654, "PBEsol": 636, "RPBE": 638}, "methods'_range_as_%_of_their_mean": 2.8}], "light_atoms_in_r²SCAN": [{"atom": "C#1", "neighbours_Å": {"C#2": 1.441, "C#3": 1.466, "V#4": 1.776}, "principal_axes": [{"axis": "-0.07 0.04 1.00", "force_constant_eV/Å²": 55.8, "own_wavenumber_cm⁻¹": 1125, "quartiles_cm⁻¹": [890, 1290, 1290]}, {"axis": "0.86 -0.50 0.08", "force_constant_eV/Å²": 24.7, "own_wavenumber_cm⁻¹": 748, "quartiles_cm⁻¹": [430, 840, 940]}, {"axis": "0.50 0.87 0.00", "force_constant_eV/Å²": 7.18, "own_wavenumber_cm⁻¹": 403, "quartiles_cm⁻¹": [380, 400, 430]}]}], "bonds_by_method_Å": {"mean from C#1 to C#2 and C#3": {"r²SCAN": 1.453, "HSE06": 1.449, "PBEsol": 1.452, "RPBE": 1.458}}, "host_crystal": {"primitive_cell_Å": ["3.0779 0.0000 0.0000", "-1.5390 2.6655 0.0000", "0.0000 0.0000 10.0772"], "supercell_matrices": {"96 sites": [[4, 2, 0], [-2, 2, 0], [1, 2, 1]]}}, "run_times": ["r²SCAN relaxation, force constants and local modes, in VASP, in the small cell (97 atoms): 9,312 s on 16 vCPUs (AMD EPYC).", "HSE06 relaxation and displacements, in VASP, in the small cell, begun again by direct minimisation as density mixing had failed (97 atoms): 14,437 s on 32 vCPUs (AMD EPYC).", "PBEsol relaxation and displacements, in VASP, in the small cell (97 atoms): 877 s on 16 vCPUs (AMD EPYC).", "RPBE relaxation and displacements, in VASP, in the small cell (97 atoms): 886 s on 16 vCPUs (Intel Xeon).", "r²SCAN single point at another spin, in VASP, in the small cell (97 atoms): 119 s on 16 vCPUs (AMD EPYC)."]}